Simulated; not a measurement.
{"property": "how strain changes a point defect's energies", "host": "wurtzite GaN", "formula": "GaN", "defect": "Cd on a site of Ga paired with Mn on a site of Ga", "symbol": "Cd_Ga–Mn_Ga", "method": "Plane-wave PAW DFT, in a supercell of 300 sites with one k-point at Γ, Gaussian smearing of 0.01 eV and no symmetry, at 0 K and without vibrations, dispersion or spin–orbit coupling. Each charge starts from its own lowest site, structure and spin, which a search of many sites, rebonded shapes and random moves had found in r²SCAN and HSE06, without strain and with an older build. HSE06 relaxed the atoms to 0.005 eV/Å without strain, and to 0.01 at each strain of the series. DD-r²SCAN and r²SCAN each moved the atoms again, without strain. Each method has its own lattice and elastic constants, and its cutoff's middle is 510 eV in HSE06, 570 eV in DD-r²SCAN and 570 eV in r²SCAN. DD-r²SCAN is a dielectric-dependent global hybrid on r²SCAN, whose 18.4% of exact exchange is the inverse of r²SCAN's optical permittivity. G₀W₀ gives only the slope of the host's gap, on r²SCAN's orbitals and lattice and among 6×6×2 k-points, and warned that its gap or screening isn't converged. Each relaxed cell was searched for lower electronic states, with an open shell's net spin held. A strained one starts from the unstrained structure and magnetic order, so another form may come lower under strain. Dipoles come from the stress less the perfect supercell's, averaged over the defect's own symmetry. Charged formation energies have Kumagai and Oba's correction, with r²SCAN's static permittivity and its slope in the strain. Their dipoles take the band edge's own slope, in place of the program's estimated offset.", "known_error": "Against measurements, and as a share of their mean size, HSE06 missed the volumes of 12 dopants in Si, Ge, GaAs and diamond by 20% on average, the pressure shifts of 16 levels in Si, Ge, GaAs and InP by 19%, and the traceless dipoles of 6 defects in Si and diamond by 26%, with every clear sign right. Most of those levels' shifts are largely the band's own. No other host was checked, and so no oxide or nitride.", "definitions": "Strain and stress are positive in tension. The conventional cell's a lies along x and its b in the plane of x and y, and tensors are listed as xx, yy, zz, yz, xz and xy. The elastic dipole is minus the formation energy's slope in the strain, with the atoms' chemical potentials fixed. The relaxation volume is that energy's slope in the pressure, where 1 Å³ is 6.24 meV/GPa. It's the crystal's change of volume at a fixed number of sites. An atom's listed neighbours are only its nearest, and may leave out bonds that are over about a tenth longer. A charged defect's values depend on where its electrons go, and have the Fermi level tied to the valence band's top unless they name the conduction band. Where a strain splits either edge, dipoles and slopes take its mean, while the series takes the highest valence state and the lowest conduction one. Under biaxial strain the crystal is a film on the named plane with a free face, and under uniaxial stress a bar along the named direction with free sides, both by linear elasticity. Slopes are for the printed orientation under each equivalent plane or direction. The series takes at each sign the one that lowers the energy most, as if the defect could turn. Each charge is oriented and turned by itself, so the difference of two charges' printed slopes needn't be a level's. The values hold only for the printed form and its copies under the host's symmetry. Any form on an unlike site or along an unlike bond (basal instead of along c, or the reverse) wasn't strained, though it can lie close in energy and have slopes of the other sign.", "notes": ["By the search it can also take the charge -2, at which it wasn't strained."], "host_crystal": {"space_group": "P6_3mc", "a_b_c_Å": {"HSE06": [3.185, 3.185, 5.178], "DD-r²SCAN": [3.171, 3.171, 5.157], "r²SCAN": [3.184, 3.184, 5.184]}, "volume_per_atom_Å3": {"HSE06": 11.37, "DD-r²SCAN": 11.23, "r²SCAN": 11.38}, "bulk_modulus_GPa": {"HSE06": 199, "DD-r²SCAN": 209, "r²SCAN": 196}, "elastic_constants_in_HSE06_GPa": {"C11": 368, "C12": 134, "C13": 96, "C33": 402, "C44": 101, "C66": 117}, "band_gap_eV": {"HSE06": 3.22, "DD-r²SCAN": 3.81, "r²SCAN": 2.37}, "gap_under_pressure_meV_per_GPa": {"HSE06": 38.6, "DD-r²SCAN": 37.6, "r²SCAN": 35.7, "G₀W₀": 46.2}, "dipole_to_add_per_unit_charge_for_the_conduction_band_in_HSE06_eV": [5.9, 5.9, 11.2, 0.0, 0.0, 0.0]}, "states": [{"charge": 1, "net_spin_μB": 2, "structure_in_HSE06": {"point_group_within_0.04_Å": "m", "in_words": "One Cd has 4 N at 2.15 to 2.28 Å, and lies on a site of Ga, which in the perfect crystal has 4 neighbours at a mean 1.95 Å. One Mn has 4 N at 1.73 to 1.83 Å, and lies on a site of Ga, which in the perfect crystal has 4 neighbours at a mean 1.95 Å. The host's other largest moves are N by 0.34 Å. The largest moments, in μB, are 2.07 on Mn.", "nearest_atoms_Å": ["Cd 0.00 -0.94 1.32", "Mn 0.00 0.94 -1.32", "N 0.00 1.14 0.40", "N 0.00 -0.80 -1.87", "N 1.50 1.80 -1.91", "N -1.50 1.80 -1.91", "N 0.00 -0.91 3.47", "N 1.77 -1.93 0.59", "N -1.77 -1.93 0.59"]}, "Bader_charges_and_volumes_in_HSE06": "Cd +1.02 e and 15.3 Å³; Mn +1.69 e and 8.2 Å³; the perfect host's Ga +1.69 e and 9.1 Å³; the perfect host's N -1.69 e and 13.7 Å³", "elastic_dipole_eV": {"HSE06": [9.1, 9.0, 6.5, -0.7, 0.0, 0.0], "DD-r²SCAN": [9.8, 9.8, 7.0, -0.7, 0.0, 0.0], "r²SCAN": [9.5, 9.4, 6.8, -0.6, 0.0, 0.0]}, "relaxation_volume_Å3": {"HSE06": 6.6, "DD-r²SCAN": 6.8, "r²SCAN": 7.0}, "relaxation_volume_with_the_Fermi_level_at_the_conduction_band_Å3": {"HSE06": 12.8, "DD-r²SCAN": 12.8, "r²SCAN": 12.7}, "slopes_of_the_formation_energy": {"meV_per_%_of_biaxial_strain": {"(0 0 1)": {"HSE06": -149, "DD-r²SCAN": -161, "r²SCAN": -156}}, "meV_per_%_of_strain_under_uniaxial_stress": {"[1 0 0], [1 1 0], [0 1 0]": {"HSE06": -51, "DD-r²SCAN": -54, "r²SCAN": -53}}}}, {"charge": 0, "net_spin_μB": 3, "structure_in_HSE06": {"point_group_within_0.04_Å": "m", "in_words": "One Mn has 4 N at 1.78 to 1.94 Å, and lies on a site of Ga, which in the perfect crystal has 4 neighbours at a mean 1.95 Å. One Cd has 4 N at 2.16 to 2.26 Å, and lies on a site of Ga, which in the perfect crystal has 4 neighbours at a mean 1.95 Å. The host's other largest moves are N by 0.34 Å. The largest moments, in μB, are 2.93 on Mn.", "nearest_atoms_Å": ["Cd 0.80 0.46 1.31", "Mn -0.80 -0.46 -1.31", "N -1.01 -0.58 0.46", "N 0.76 0.43 -1.88", "N -0.75 -2.31 -1.90", "N -2.37 0.51 -1.90", "N 2.57 -0.56 0.60", "N 0.80 0.46 3.47", "N 0.80 2.51 0.60"]}, "Bader_charges_and_volumes_in_HSE06": "Mn +1.65 e and 8.9 Å³; Cd +1.02 e and 15.3 Å³", "elastic_dipole_eV": {"HSE06": [9.2, 12.0, 6.6, 0.0, 0.0, -2.4], "DD-r²SCAN": [10.0, 12.9, 7.1, 0.0, 0.1, -2.5], "r²SCAN": [9.1, 11.9, 6.6, 0.0, 0.0, -2.4]}, "relaxation_volume_Å3": {"HSE06": 7.5, "DD-r²SCAN": 7.7, "r²SCAN": 7.5}, "slopes_of_the_formation_energy": {"meV_per_%_of_biaxial_strain": {"(0 0 1)": {"HSE06": -181, "DD-r²SCAN": -195, "r²SCAN": -179}}, "meV_per_%_of_strain_under_uniaxial_stress": {"[1 0 0], [1 1 0]": {"HSE06": -43, "DD-r²SCAN": -46, "r²SCAN": -42}, "[0 1 0]": {"HSE06": -98, "DD-r²SCAN": -104, "r²SCAN": -97}}}}, {"charge": -1, "net_spin_μB": 4, "structure_in_HSE06": {"point_group_within_0.04_Å": "m", "in_words": "One Mn has 4 N at 1.87 to 2.01 Å, and lies on a site of Ga, which in the perfect crystal has 4 neighbours at a mean 1.95 Å. One Cd has 4 N at 2.17 to 2.22 Å and 1 Mn at 3.10 Å, and lies on a site of Ga, which in the perfect crystal has 4 neighbours at a mean 1.95 Å. The host's other largest moves are N by 0.33 Å. The largest moments, in μB, are 3.67 on Mn.", "nearest_atoms_Å": ["Cd 0.77 0.44 1.27", "Mn -0.77 -0.44 -1.27", "N -1.05 -0.61 0.57", "N -0.75 -2.34 -1.91", "N -2.40 0.52 -1.91", "N 0.86 0.50 -1.97", "N 2.57 -0.56 0.58", "N 0.80 0.46 3.45", "N 0.80 2.51 0.58"]}, "Bader_charges_and_volumes_in_HSE06": "Mn +1.55 e and 9.7 Å³; Cd +1.00 e and 15.3 Å³", "elastic_dipole_eV": {"HSE06": [11.7, 13.0, 11.6, -1.4, -2.4, -1.1], "DD-r²SCAN": [12.6, 13.8, 12.2, -1.4, -2.4, -1.0], "r²SCAN": [10.9, 12.2, 11.7, -1.4, -2.5, -1.2]}, "relaxation_volume_Å3": {"HSE06": 9.7, "DD-r²SCAN": 9.9, "r²SCAN": 9.5}, "relaxation_volume_with_the_Fermi_level_at_the_conduction_band_Å3": {"HSE06": 3.5, "DD-r²SCAN": 3.9, "r²SCAN": 3.8}, "slopes_of_the_formation_energy": {"meV_per_%_of_biaxial_strain": {"(0 0 1)": {"HSE06": -191, "DD-r²SCAN": -206, "r²SCAN": -176}}, "meV_per_%_of_strain_under_uniaxial_stress": {"[1 0 0], [1 1 0]": {"HSE06": -57, "DD-r²SCAN": -61, "r²SCAN": -51}, "[0 1 0]": {"HSE06": -82, "DD-r²SCAN": -85, "r²SCAN": -77}}}}], "levels": [{"transition": "(+1/0)", "above_the_valence_band_eV": {"HSE06": 0.89, "DD-r²SCAN": 1.05, "r²SCAN": 0.84}, "growth_of_its_distance_from_the_valence_band_meV_per_GPa": {"HSE06": 5, "DD-r²SCAN": 5, "r²SCAN": 3}, "growth_of_its_distance_from_the_conduction_band_meV_per_GPa": {"HSE06": 33, "DD-r²SCAN": 32, "r²SCAN": 32}}, {"transition": "(0/-1)", "above_the_valence_band_eV": {"HSE06": 1.33, "DD-r²SCAN": 1.52, "r²SCAN": 1.25}, "growth_of_its_distance_from_the_valence_band_meV_per_GPa": {"HSE06": 14, "DD-r²SCAN": 14, "r²SCAN": 12}, "growth_of_its_distance_from_the_conduction_band_meV_per_GPa": {"HSE06": 24, "DD-r²SCAN": 24, "r²SCAN": 24}}], "agreement_of_the_methods": "Each of the defect's volumes and slopes has 3 methods. Of the 17 that aren't close to zero, they agree on every sign, and their range is a median 7% of the largest size. They agree on the order of the charges' volumes.", "series_in_HSE06": {"hydrostatic_pressure": {"volume_change_%": [-1.5, 0.0, 1.5], "pressure_GPa": [3.09, 0.0, -2.88], "band_gap_eV": [3.341, 3.225, 3.11], "charge_+1": {"change_in_formation_energy_meV": [123, 0, -122], "the_same_at_the_conduction_band_meV": [239, 0, -237], "mean_distance_from_Cd_to_its_4_nearest_N_Å": [2.173, 2.185, 2.197], "mean_distance_from_Mn_to_its_4_nearest_N_Å": [1.795, 1.803, 1.81]}, "charge_0": {"change_in_formation_energy_meV": [140, 0, -138], "mean_distance_from_Mn_to_its_4_nearest_N_Å": [1.877, 1.886, 1.895], "mean_distance_from_Cd_to_its_4_nearest_N_Å": [2.175, 2.186, 2.198]}, "charge_-1": {"change_in_formation_energy_meV": [183, 0, -180], "mean_distance_from_Mn_to_its_4_nearest_N_Å": [1.96, 1.971, 1.981], "mean_distance_from_Cd_to_its_4_nearest_N_Å": [2.177, 2.188, 2.199]}, "(+1/0)_above_the_valence_band_eV": [0.904, 0.887, 0.871], "(0/-1)_above_the_valence_band_eV": [1.372, 1.329, 1.287]}, "biaxial_strain_on_(0 0 1)": {"strain_%": [-2.0, -1.0, 0.0, 1.0, 2.0], "stress_GPa": [-9.77, -4.71, 0.0, 4.37, 8.4], "volume_change_per_unit_strain": 1.52, "band_gap_eV": [3.321, 3.282, 3.225, 3.094, 2.944], "rise_of_the_valence_top_beyond_its_mean_slope_meV": [15, 4, 0, 62, 137], "charge_+1": {"change_in_formation_energy_meV": [284, 146, 0, -94, -187], "the_same_at_the_conduction_band_meV": [381, 203, 0, -225, -468], "mean_distance_from_Cd_to_its_4_nearest_N_Å": [2.161, 2.173, 2.185, 2.198, 2.211], "mean_distance_from_Mn_to_its_4_nearest_N_Å": [1.785, 1.794, 1.803, 1.812, 1.821]}, "charge_0": {"change_in_formation_energy_meV": [345, 177, 0, -185, -376], "mean_distance_from_Mn_to_its_4_nearest_N_Å": [1.864, 1.875, 1.886, 1.898, 1.91], "mean_distance_from_Cd_to_its_4_nearest_N_Å": [2.162, 2.174, 2.186, 2.199, 2.213]}, "charge_-1": {"change_in_formation_energy_meV": [334, 179, 0, -262, -551], "mean_distance_from_Mn_to_its_4_nearest_N_Å": [1.947, 1.958, 1.971, 1.984, 1.998], "mean_distance_from_Cd_to_its_4_nearest_N_Å": [2.163, 2.175, 2.188, 2.2, 2.213]}, "(+1/0)_above_the_valence_band_eV": [0.947, 0.918, 0.887, 0.796, 0.698], "(0/-1)_above_the_valence_band_eV": [1.319, 1.331, 1.329, 1.252, 1.155]}, "uniaxial_stress_along_[1 0 0]_unless_another_is_named": {"strain_%": [-1.0, 0.0, 1.0], "stress_GPa": [-3.15, 0.0, 3.02], "volume_change_per_unit_strain": 0.52, "band_gap_eV": [3.206, 3.225, 3.166], "rise_of_the_valence_top_beyond_its_mean_slope_meV": [39, 0, 36], "charge_+1": {"direction": ["[1 1 0]", null, "[1 0 0]"], "change_in_formation_energy_meV": [86, 0, -19], "the_same_at_the_conduction_band_meV": [67, 0, -78], "mean_distance_from_Cd_to_its_4_nearest_N_Å": [2.181, 2.185, 2.189], "mean_distance_from_Mn_to_its_4_nearest_N_Å": [1.8, 1.803, 1.806]}, "charge_0": {"direction": ["[1 0 0]", null, "[0 1 0]"], "change_in_formation_energy_meV": [29, 0, -101], "mean_distance_from_Mn_to_its_4_nearest_N_Å": [1.882, 1.886, 1.89], "mean_distance_from_Cd_to_its_4_nearest_N_Å": [2.182, 2.186, 2.19]}, "charge_-1": {"direction": ["[1 0 0]", null, "[0 1 0]"], "change_in_formation_energy_meV": [14, 0, -120], "mean_distance_from_Mn_to_its_4_nearest_N_Å": [1.966, 1.971, 1.974], "mean_distance_from_Cd_to_its_4_nearest_N_Å": [2.184, 2.188, 2.192]}, "(+1/0)_above_the_valence_band_eV": [0.83, 0.887, 0.805], "(0/-1)_above_the_valence_band_eV": [1.314, 1.329, 1.31]}}, "run_times": ["HSE06 relaxation and search for lower states of the perfect supercell, in the DFT code (300 atoms): 44 s on one H100.", "HSE06 relaxation and search for lower states, in the DFT code, 3 runs (300 atoms): 52 to 75 s each on one H100.", "HSE06 relaxations and searches for lower states under strain of the perfect supercell, in the DFT code, 5 runs (300 atoms): 83 to 145 s each on one H200.", "HSE06 relaxations and searches for lower states under strain, in the DFT code, 3 runs (300 atoms): 362 to 417 s each on one H100.", "DD-r²SCAN relaxation and search for lower states of the perfect supercell, in the DFT code (300 atoms): 58 s on one H200.", "DD-r²SCAN relaxation and search for lower states, in the DFT code, 3 runs (300 atoms): 72 to 94 s each on one H100.", "r²SCAN relaxation and search for lower states of the perfect supercell, in the DFT code (300 atoms): 103 s on 32 vCPUs (AMD EPYC).", "r²SCAN relaxation and search for lower states, in the DFT code, 3 runs (300 atoms): 268 to 373 s each on 32 vCPUs (AMD EPYC 9755)."]}